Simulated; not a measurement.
{"material": "I4/m Ba₂CaWO₆(001) on P4/nmm BaZrN₂(001)", "family": "junctions of semiconductors and insulators", "design": {"substrate": "BaZrN2", "film": "Ba2CaWO6", "fit": 1}, "method": "One abrupt interface between two stoichiometric slabs in vacuum, at 0 K, with the film strained to the substrate. Indices are on the axes of each space group's standard setting. Each crystal was relaxed beforehand in r²SCAN+rVV10 in VASP. The learned potential PET-MAD ranked its faces and endings, and with D3 chose the arrangement, and but for magnetic metals and some other magnets set the film's thinning and inner displacements and each slab's far face, which DFT holds as they are. r²SCAN+rVV10 in our DFT code (PAW, 480 eV, dipole correction) relaxed up to 6 Å on each side of the interface, and the same atoms of each slab alone, for up to three pairs of endings. The values are those of the pair with the highest work of separation less the cost of its two cuts, which is the potential's less what the bare slabs gain in DFT. Band edges are those of the unstrained bulk crystals in HSE06, plus any spin–orbit shift from r²SCAN in VASP, lined up by the atoms' potentials in each slab's middle, and followed to the interface along any field there.", "check_against_measurements": {"summary": "The valence offsets were compared with published measurements on 103 pairs, whatever face was measured, and the conduction offsets on 40, many of them derived from measured gaps. They were 0.91 and 0.93 eV off (root mean square). Half of the valence offsets were within 0.38 eV, but 19 missed by over 1 eV, and the worst by 3.9 eV. Sorted afterwards, those with a face that is said to be made neutral by a partly filled plane, or with a warning of a field, did no better than predicting no change, and those with a gap of over 6 eV were about 1.2 eV off. The work and the dipole are unchecked. About a fifth of the library was added after this comparison: most of its magnets, ordered alloys and semimetals, every crystal of over 24 atoms, and those with Pr, Nd or a noble gas.", "properties": {"valence offset": {"bar": "missed, with a mean error in a change of 0.92 eV, against a bar of 0.35 and 1.76 for predicting no change", "least_change_taken_as_resolved": "0.95 eV"}, "conduction offset": {"bar": "missed, with a mean error in a change of 0.70 eV, against a bar of 0.35 and 1.42 for predicting no change", "least_change_taken_as_resolved": "0.95 eV"}}}, "known_limit": "Our DFT code often warns that a k-mesh, which is shifted off Γ, lacks the crystal's symmetry. For 107 bulk crystals with that warning, the HSE06 gaps were within 0.1 eV of VASP's. Its effect on the slabs is untested.", "warnings": ["Nothing tests how far the two crystals would react in time, or whether this interface could be grown. Other faces, endings or oxygen contents can give very different values."], "substrate": {"formula": "BaZrN2", "space_group": "P4/nmm", "lattice_lengths_A": [4.163, 4.163, 8.362], "face": "(001)", "cells_in_the_ending": 1, "outer_planes_before_relaxing": "BaN, Zr at 2.2 Å, N₂ at 2.9 Å", "on_the_relaxed_bare_face": "each element's outermost atom lies at a depth of 0.0 Å for Ba, 0.3 Å for N and 2.2 Å for Zr", "hse06_gap_eV": 1.98, "r2scan_rvv10_gap_without_spin_orbit_coupling_eV": 1.43, "spin_orbit_coupling_included": true, "bare_ionisation_energy_eV": 2.72, "bare_electron_affinity_eV": 0.74}, "film": {"formula": "Ba2CaWO6", "space_group": "I4/m", "lattice_lengths_A": [5.925, 5.925, 8.382], "face": "(001)", "cells_in_the_ending": 1, "outer_planes_before_relaxing": "CaWO₄, Ba₂O at 2.0 Å, O at 2.3 Å", "on_the_relaxed_bare_face": "each element's outermost atom lies at a depth of 0.0 Å for Ca, 0.2 Å for O, 0.4 Å for W and 2.2 Å for Ba", "note": "The lattice lengths are the unstrained crystal's, and the bare levels the strained film's.", "hse06_gap_eV": 4.25, "r2scan_rvv10_gap_without_spin_orbit_coupling_eV": 3.27, "spin_orbit_coupling_included": true, "bare_ionisation_energy_eV": 6.28, "bare_electron_affinity_eV": 2.04}, "fit": "1 cell of Ba₂CaWO₆(001) on 2 of BaZrN₂(001), with [010] along [110], in 34.7 Å² and 98 atoms; the film is strained by −0.6% and −0.6% in the plane and +0.5% along its normal", "values": {"valence_offset_eV": -1.6, "conduction_offset_eV": 0.66, "work_of_separation_J_per_m2": 2.52, "shortest_distance_across_A": 2.03, "interface_dipole_eV": 1.97, "alignment": "straddling (type I), with the lower conduction edge in BaZrN₂ and the higher valence edge in BaZrN₂"}, "standard_errors": {}, "definitions": {"valence_offset_eV": "The film's valence edge less the substrate's.", "conduction_offset_eV": "The film's conduction edge less the substrate's.", "work_of_separation_J_per_m2": "The energy to part the interface into two relaxed slabs, with the film still strained.", "shortest_distance_across_A": "The shortest distance between an atom of the substrate and one of the film.", "interface_dipole_eV": "How far joining raises the film's levels against the substrate's, from where a common vacuum level puts them."}, "search": ["the learned potential PET-MAD, with D3's dispersion, relaxed 32 placings of 2 pairs of endings, and has a work of separation of 2.45 J/m² for this one", "BaZrN₂ ends, before relaxing and in one cell of its face, in BaN, Zr at 2.2 Å, N₂ at 2.9 Å", "Ba₂CaWO₆ ends, before relaxing and in one cell of its face, in CaWO₄, Ba₂O at 2.0 Å, O at 2.3 Å"], "other_endings": ["in the same DFT with Ba₂CaWO₆ ending in Ba₂O, O at 0.3 Å, CaWO₄ at 2.3 Å, which ranks 1.08 J/m² behind: valence offset −2.42 eV, conduction offset −0.16 eV, dipole +0.08 eV and work of separation 1.44 J/m², with a bare ionisation energy of 5.22 eV for Ba₂CaWO₆ and O–Ba nearest across (its joined cell's furthest atom, of Ba, moved 0.14 Å)"], "bonding": "shortest distance across 2.03 Å (W–N, the film's atom first); contacts within 1.17 times their covalent radii and 0.7 Å of both atoms' shortest: W–N 2.9 per nm² at 2.03 Å, Ca–N 2.9 per nm² at 2.35 Å, O–Ba 23.1 per nm² at 2.78–2.86 Å", "structure": {"cell_A": [[4.163, 4.163, 0.0], [-4.163, 4.163, 0.0], [0.0, 0.0, 57.6]], "symbols": "Ba N Zr N N Zr N Ba Ba N Zr N N Zr N Ba Ba N Zr N N Zr N Ba Ba N Zr N N Zr N Ba Ba N Zr N N Zr N Ba Ba N Zr N N Zr N Ba O Ba Ba O Ca W O O O O O Ba Ba O Ca W O O O O O Ba Ba O Ca W O O O O O Ba Ba O Ca W O O O O O Ba Ba O Ca W O O O O", "substrate_atoms": 48, "positions_from_the_learned_potential_A": [[0.01, 2.08, 6.89], [-2.09, 4.16, 7.24], [-2.08, 4.16, 9.21], [0.0, 8.32, 9.95], [-2.08, 6.24, 9.95], [-0.0, 2.08, 10.67], [0.0, 2.08, 12.66], [-2.08, 4.16, 12.84], [0.0, 2.08, 15.39], [-2.08, 4.16, 15.57], [-2.08, 4.16, 17.56], [0.0, 0.0, 18.3], [2.08, 2.08, 18.3], [0.0, 2.08, 19.03], [0.0, 2.08, 21.02], [-2.08, 4.16, 21.2], [0.0, 2.08, 23.75], [-2.08, 4.16, 23.93], [-2.08, 4.17, 25.92], [0.0, 0.03, 26.63], [2.05, 2.08, 26.64], [0.0, 2.09, 27.41], [-0.0, 2.08, 29.45], [-2.08, 4.17, 29.69], [0.01, 6.24, 6.89], [2.08, 4.16, 7.24], [2.08, 4.16, 9.21], [0.0, 4.16, 9.95], [2.08, 6.24, 9.95], [-0.0, 6.24, 10.67], [0.0, 6.24, 12.66], [2.08, 4.16, 12.84], [0.0, 6.24, 15.39], [2.08, 4.16, 15.57], [2.08, 4.16, 17.56], [0.0, 4.16, 18.3], [2.08, 6.24, 18.3], [0.0, 6.24, 19.03], [0.0, 6.24, 21.02], [2.08, 4.16, 21.2], [0.0, 6.24, 23.75], [2.08, 4.16, 23.93], [2.08, 4.16, 25.92], [0.0, 4.13, 26.64], [-2.05, 2.08, 26.64], [0.0, 6.25, 27.33], [0.0, 6.25, 29.22], [2.08, 4.17, 29.69], [-0.4, 6.27, 50.71], [2.18, 4.07, 50.43], [-1.98, 4.32, 50.42], [0.08, 2.05, 50.35], [0.02, 6.26, 48.47], [-0.0, 2.1, 48.43], [-2.26, 5.96, 48.32], [-1.89, 2.41, 48.49], [0.31, 4.0, 48.46], [3.86, 4.36, 48.39], [-0.07, 2.13, 46.5], [-2.08, 4.16, 46.27], [2.08, 4.16, 46.27], [0.01, 6.25, 46.13], [-0.0, 2.09, 44.21], [-0.0, 6.25, 44.21], [1.91, 6.19, 44.21], [-1.92, 6.31, 44.21], [0.06, 8.16, 44.21], [-0.06, 4.34, 44.21], [-0.0, 6.25, 42.28], [2.08, 4.17, 42.1], [-2.08, 4.17, 42.1], [-0.0, 2.09, 41.93], [-0.0, 6.25, 40.0], [-0.0, 2.09, 40.0], [1.91, 2.03, 40.0], [-1.92, 2.15, 40.0], [0.06, 4.0, 40.0], [-0.06, 0.17, 40.0], [-0.0, 2.09, 38.07], [-2.08, 4.17, 37.89], [2.08, 4.17, 37.89], [-0.0, 6.25, 37.71], [-0.0, 2.09, 35.79], [-0.0, 6.25, 35.8], [1.91, 6.15, 35.78], [-1.92, 6.34, 35.78], [0.09, 8.16, 35.77], [-0.1, 4.33, 35.78], [-0.01, 6.24, 33.87], [2.08, 4.17, 33.74], [-2.08, 4.17, 33.74], [0.0, 2.09, 33.48], [-0.0, 6.25, 31.59], [-0.0, 2.09, 31.53], [1.91, 2.04, 31.57], [-1.91, 2.13, 31.57], [0.05, 4.0, 31.57], [-0.05, 0.18, 31.57]], "relaxed_positions_A": [[0.01, 2.08, 6.89], [-2.09, 4.16, 7.24], [-2.08, 4.16, 9.21], [0.0, 8.32, 9.95], [-2.08, 6.24, 9.95], [0.0, 2.08, 10.67], [0.0, 2.08, 12.66], [-2.08, 4.16, 12.84], [0.0, 2.08, 15.39], [-2.08, 4.16, 15.57], [-2.08, 4.16, 17.56], [0.0, 0.0, 18.3], [2.08, 2.08, 18.3], [0.0, 2.08, 19.03], [0.0, 2.08, 21.02], [-2.08, 4.16, 21.2], [0.0, 2.08, 23.75], [-2.08, 4.16, 23.93], [-2.08, 4.16, 25.92], [0.0, 0.03, 26.64], [2.05, 2.08, 26.64], [-0.0, 2.08, 27.41], [-0.0, 2.08, 29.5], [-2.08, 4.17, 29.71], [0.01, 6.24, 6.89], [2.08, 4.16, 7.24], [2.08, 4.16, 9.21], [0.0, 4.16, 9.95], [2.08, 6.24, 9.95], [0.0, 6.24, 10.67], [0.0, 6.24, 12.66], [2.08, 4.16, 12.84], [0.0, 6.24, 15.39], [2.08, 4.16, 15.57], [2.08, 4.16, 17.56], [0.0, 4.16, 18.3], [2.08, 6.24, 18.3], [0.0, 6.24, 19.03], [0.0, 6.24, 21.02], [2.08, 4.16, 21.2], [0.0, 6.24, 23.75], [2.08, 4.16, 23.93], [2.08, 4.16, 25.92], [-0.0, 4.13, 26.64], [-2.05, 2.08, 26.64], [0.0, 6.25, 27.34], [0.0, 6.25, 29.25], [2.08, 4.17, 29.71], [-0.4, 6.27, 50.73], [2.18, 4.07, 50.45], [-1.98, 4.32, 50.44], [0.08, 2.05, 50.37], [0.03, 6.26, 48.5], [0.0, 2.1, 48.45], [-2.26, 5.96, 48.35], [-1.89, 2.41, 48.51], [0.31, 4.0, 48.48], [3.86, 4.36, 48.42], [-0.07, 2.13, 46.52], [-2.08, 4.16, 46.29], [2.08, 4.16, 46.3], [0.01, 6.24, 46.15], [-0.0, 2.08, 44.23], [-0.0, 6.25, 44.23], [1.91, 6.19, 44.23], [-1.92, 6.31, 44.23], [0.06, 8.16, 44.23], [-0.06, 4.33, 44.23], [-0.0, 6.25, 42.3], [2.08, 4.17, 42.13], [-2.08, 4.17, 42.13], [-0.0, 2.09, 41.95], [-0.0, 6.25, 40.02], [-0.0, 2.08, 40.02], [1.91, 2.02, 40.02], [-1.92, 2.14, 40.02], [0.06, 4.0, 40.02], [-0.06, 0.17, 40.02], [-0.0, 2.09, 38.09], [-2.08, 4.17, 37.91], [2.08, 4.17, 37.91], [-0.0, 6.25, 37.73], [-0.0, 2.08, 35.79], [-0.0, 6.25, 35.81], [1.91, 6.09, 35.81], [-1.91, 6.41, 35.81], [0.16, 8.16, 35.81], [-0.16, 4.34, 35.81], [-0.0, 6.24, 33.89], [2.08, 4.16, 33.72], [-2.08, 4.17, 33.73], [0.0, 2.09, 33.5], [-0.0, 6.25, 31.6], [-0.0, 2.08, 31.53], [1.91, 2.03, 31.61], [-1.91, 2.14, 31.61], [0.05, 4.0, 31.6], [-0.05, 0.17, 31.61]], "largest_force_eV_per_A": 0.035}, "run_times": ["structure search with the learned potential PET-MAD and D3 (98 atoms): 271 s on 16 vCPUs (AMD EPYC).", "r²SCAN+rVV10 potentials and edges of a bulk crystal in our DFT code, 2 runs (8 to 10 atoms): 4 to 16 s each on 16 vCPUs (AMD EPYC, Intel Xeon).", "HSE06 band edges of a bulk crystal in our DFT code, 2 runs (8 to 10 atoms): 11 to 23 s each on 16 vCPUs (AMD EPYC).", "r²SCAN+rVV10 relaxation of a slab in our DFT code, 5 runs (48 to 98 atoms): 68 to 858 s each on 16 vCPUs (AMD EPYC, Intel Xeon).", "r²SCAN+rVV10 single point of a slab in our DFT code, 5 runs (48 to 98 atoms): 27 to 192 s each on 16 vCPUs (Intel Xeon)."]}